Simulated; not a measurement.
{"material": "I4₁/a BaWO₄(001) on Fddd RuAl₂(001)", "family": "junctions of semiconductors and insulators", "design": {"substrate": "RuAl2", "film": "BaWO4", "fit": 1}, "method": "One abrupt interface between two stoichiometric slabs in vacuum, at 0 K, with the film strained to the substrate. Indices are on the axes of each space group's standard setting. Each crystal was relaxed beforehand in r²SCAN+rVV10 in VASP. The learned potential PET-MAD ranked its faces and endings, and with D3 chose the arrangement, and but for magnetic metals and some other magnets set the film's thinning and inner displacements and each slab's far face, which DFT holds as they are. r²SCAN+rVV10 in our DFT code (PAW, 480 eV, dipole correction) relaxed up to 6 Å on each side of the interface, and the same atoms of each slab alone, for up to three pairs of endings. The values are those of the pair with the highest work of separation less the cost of its two cuts, which is the potential's less what the bare slabs gain in DFT. Band edges are those of the unstrained bulk crystals in HSE06, plus any spin–orbit shift from r²SCAN in VASP, lined up by the atoms' potentials in each slab's middle, and followed to the interface along any field there.", "check_against_measurements": {"summary": "The valence offsets were compared with published measurements on 103 pairs, whatever face was measured, and the conduction offsets on 40, many of them derived from measured gaps. They were 0.91 and 0.93 eV off (root mean square). Half of the valence offsets were within 0.38 eV, but 19 missed by over 1 eV, and the worst by 3.9 eV. Sorted afterwards, those with a face that is said to be made neutral by a partly filled plane, or with a warning of a field, did no better than predicting no change, and those with a gap of over 6 eV were about 1.2 eV off. The work and the dipole are unchecked. About a fifth of the library was added after this comparison: most of its magnets, ordered alloys and semimetals, every crystal of over 24 atoms, and those with Pr, Nd or a noble gas.", "properties": {"valence offset": {"bar": "missed, with a mean error in a change of 0.92 eV, against a bar of 0.35 and 1.76 for predicting no change", "least_change_taken_as_resolved": "0.95 eV"}, "conduction offset": {"bar": "missed, with a mean error in a change of 0.70 eV, against a bar of 0.35 and 1.42 for predicting no change", "least_change_taken_as_resolved": "0.95 eV"}}}, "known_limit": "Our DFT code often warns that a k-mesh, which is shifted off Γ, lacks the crystal's symmetry. For 107 bulk crystals with that warning, the HSE06 gaps were within 0.1 eV of VASP's. Its effect on the slabs is untested.", "warnings": ["Nothing tests how far the two crystals would react in time, or whether this interface could be grown. Other faces, endings or oxygen contents can give very different values."], "caution": "Some of these results are doubtful; see the notes after them.", "substrate": {"formula": "RuAl2", "space_group": "Fddd", "lattice_lengths_A": [4.699, 7.963, 8.772], "face": "(001)", "cells_in_the_ending": 1, "outer_planes_before_relaxing": "RuAl₂, RuAl₂ at 2.2 Å", "on_the_relaxed_bare_face": "each element's outermost atom lies at a depth of 0.0 Å for Al and 0.1 Å for Ru", "hse06_gap_eV": 0.59, "r2scan_rvv10_gap_without_spin_orbit_coupling_eV": 0.18, "spin_orbit_coupling_included": true, "bare_ionisation_energy_eV": 4.4, "bare_electron_affinity_eV": 3.8}, "film": {"formula": "BaWO4", "space_group": "I4_1/a", "lattice_lengths_A": [5.609, 5.609, 12.56], "face": "(001)", "cells_in_the_ending": 1, "outer_planes_before_relaxing": "O₂, BaW at 1.0 Å, O₂ at 2.0 Å", "on_the_relaxed_bare_face": "each element's outermost atom lies at a depth of 0.0 Å for O, 0.9 Å for Ba and 1.0 Å for W", "note": "The lattice lengths are the unstrained crystal's, and the bare levels the strained film's.", "hse06_gap_eV": 6.22, "r2scan_rvv10_gap_without_spin_orbit_coupling_eV": 5.19, "spin_orbit_coupling_included": true, "bare_ionisation_energy_eV": 8.0, "bare_electron_affinity_eV": 1.78}, "fit": "3 cells of BaWO₄(001) on 5 of RuAl₂(001), with [110] along [010], in 93.5 Å² and 273 atoms; the film is strained by +0.4% and −1.3% in the plane and +0.4% along its normal", "values": {"valence_offset_eV": -5.04, "conduction_offset_eV": 0.58, "work_of_separation_J_per_m2": 0.76, "shortest_distance_across_A": 1.92, "interface_dipole_eV": -1.44, "alignment": "straddling (type I), with the lower conduction edge in RuAl₂ and the higher valence edge in RuAl₂"}, "standard_errors": {}, "definitions": {"valence_offset_eV": "The film's valence edge less the substrate's.", "conduction_offset_eV": "The film's conduction edge less the substrate's.", "work_of_separation_J_per_m2": "The energy to part the interface into two relaxed slabs, with the film still strained.", "shortest_distance_across_A": "The shortest distance between an atom of the substrate and one of the film.", "interface_dipole_eV": "How far joining raises the film's levels against the substrate's, from where a common vacuum level puts them."}, "search": ["the learned potential PET-MAD, with D3's dispersion, relaxed 32 placings, and has a work of separation of 0.89 J/m² for this one", "RuAl₂ ends, before relaxing and in one cell of its face, in RuAl₂, RuAl₂ at 2.2 Å", "BaWO₄ ends, before relaxing and in one cell of its face, in O₂, BaW at 1.0 Å, O₂ at 2.0 Å"], "other_endings": [], "bonding": "shortest distance across 1.92 Å (O–Al, the film's atom first); contacts within 1.17 times their covalent radii and 0.7 Å of both atoms' shortest: O–Al 6.4 per nm² at 1.92–2.06 Å, O–Ru 2.1 per nm² at 2.19–2.22 Å, W–Ru 2.1 per nm² at 2.56–2.67 Å, Ba–Ru 3.2 per nm² at 3.08–3.80 Å, Ba–Al 1.1 per nm² at 3.63 Å", "structure": {"cell_A": [[6.857, 4.047, 0.0], [-9.4, 8.094, 0.0], [0.0, 0.0, 56.0]], "symbols": "Ru Al Al Ru Al Al Ru Al Al Ru Al Al Ru Al Al Ru Al Al Ru Al Al Ru Al Al Ru Al Al Ru Al Al Ru Al Al Ru Al Al Ru Al Al Ru Al Al Ru Al Al Ru Al Al Ru Al Al Ru Al Al Ru Al Al Ru Al Al Ru Al Al Ru Al Al Ru Al Al Ru Al Al Ru Al Al Ru Al Al Ru Al Al Ru Al Al Ru Al Al Ru Al Al Ru Al Al Ru Al Al Ru Al Al Ru Al Al Ru Al Al Ru Al Al Ru Al Al Ru Al Al Ru Al Al Ru Al Al Ru Al Al Ru Al Al Ru Al Al Ru Al Al Ru Al Al Ru Al Al Ru Al Al Ru Al Al Ru Al Al Ru Al Al Ru Al Al Ru Al Al Ru Al Al Ru Al Al Ru Al Al O O Ba W O O O O Ba W O O O O Ba W O O O O Ba W O O O O Ba W O O O O Ba W O O O O Ba W O O O O Ba W O O O O Ba W O O O O Ba W O O O O Ba W O O O O Ba W O O O O Ba W O O O O Ba W O O O O Ba W O O O O Ba W O O O O Ba W O O O O Ba W O O", "substrate_atoms": 165, "positions_from_the_learned_potential_A": [[-3.66, 10.11, 7.3], [-1.29, 8.75, 7.1], [-8.27, 7.43, 7.1], [-4.78, 8.09, 9.44], [-2.52, 9.42, 9.37], [-7.05, 6.77, 9.37], [-2.47, 8.09, 11.6], [-2.49, 10.8, 11.57], [-0.21, 9.43, 11.57], [-1.35, 10.12, 13.76], [-5.95, 7.4, 13.76], [-3.61, 8.79, 13.76], [-3.66, 10.12, 15.96], [-1.29, 8.79, 15.96], [-8.26, 7.4, 15.96], [-4.78, 8.09, 18.15], [-2.52, 9.43, 18.15], [-7.03, 6.76, 18.15], [-2.47, 8.09, 20.34], [-2.49, 10.81, 20.34], [-0.21, 9.43, 20.34], [-1.35, 10.12, 22.54], [-5.95, 7.4, 22.54], [-3.61, 8.79, 22.54], [-3.66, 10.12, 24.71], [-1.3, 8.79, 24.73], [-8.27, 7.41, 24.73], [-4.79, 8.12, 26.88], [-2.52, 9.46, 26.96], [-7.03, 6.74, 26.89], [-2.4, 8.1, 28.96], [-2.35, 10.73, 29.45], [-0.1, 9.33, 29.06], [-1.27, 6.07, 7.3], [1.1, 4.7, 7.1], [0.98, 7.43, 7.1], [-2.39, 4.04, 9.44], [-0.13, 5.37, 9.37], [2.2, 6.77, 9.37], [-0.08, 4.04, 11.6], [-0.1, 6.76, 11.57], [2.18, 5.38, 11.57], [1.04, 6.07, 13.76], [-3.56, 3.36, 13.76], [-1.22, 4.74, 13.76], [-1.27, 6.07, 15.96], [1.09, 4.74, 15.96], [0.99, 7.4, 15.96], [-2.39, 4.05, 18.15], [-0.13, 5.38, 18.15], [2.21, 6.76, 18.15], [-0.08, 4.05, 20.34], [-0.1, 6.76, 20.34], [2.18, 5.38, 20.34], [1.04, 6.07, 22.54], [-3.56, 3.36, 22.54], [-1.22, 4.74, 22.54], [-1.27, 6.07, 24.7], [1.08, 4.75, 24.74], [1.0, 7.39, 24.73], [-2.39, 4.05, 26.83], [-0.14, 5.43, 26.97], [2.22, 6.71, 26.96], [-0.08, 4.03, 28.98], [-0.1, 6.77, 29.4], [2.18, 5.34, 29.46], [-5.89, 6.07, 7.3], [-3.53, 4.7, 7.1], [-3.65, 7.43, 7.1], [-0.16, 8.09, 9.44], [-4.75, 5.37, 9.37], [-2.42, 6.77, 9.37], [2.16, 8.09, 11.6], [-4.72, 6.76, 11.57], [-2.45, 5.38, 11.57], [-3.58, 6.07, 13.76], [-1.33, 7.4, 13.76], [1.02, 8.79, 13.76], [-5.89, 6.07, 15.96], [-3.53, 4.74, 15.96], [-3.64, 7.4, 15.96], [-0.15, 8.09, 18.15], [-4.75, 5.38, 18.15], [-2.41, 6.76, 18.15], [-4.7, 4.05, 20.34], [-4.72, 6.76, 20.34], [-2.44, 5.38, 20.34], [-3.58, 6.07, 22.54], [-1.33, 7.4, 22.54], [1.02, 8.79, 22.54], [-5.89, 6.08, 24.69], [-3.52, 4.75, 24.71], [-3.63, 7.4, 24.74], [-0.15, 8.09, 26.83], [-4.76, 5.39, 26.89], [-2.41, 6.72, 26.96], [-4.69, 4.07, 28.96], [-4.67, 6.8, 29.17], [-2.42, 5.39, 29.41], [1.12, 2.02, 7.3], [-5.91, 8.75, 7.1], [3.36, 3.39, 7.1], [-2.54, 12.14, 9.44], [-7.14, 9.42, 9.37], [4.59, 2.72, 9.37], [-7.09, 8.09, 11.6], [2.29, 2.71, 11.57], [-4.83, 9.43, 11.57], [3.43, 2.02, 13.76], [5.69, 3.36, 13.76], [1.17, 0.69, 13.76], [1.12, 2.02, 15.96], [-5.92, 8.79, 15.96], [3.37, 3.36, 15.96], [0.0, 0.0, 18.15], [2.26, 1.33, 18.15], [4.6, 2.72, 18.15], [-7.09, 8.09, 20.34], [2.29, 2.72, 20.34], [-4.83, 9.43, 20.34], [3.43, 2.02, 22.54], [5.69, 3.36, 22.54], [1.17, 0.69, 22.54], [1.11, 2.02, 24.7], [-5.91, 8.79, 24.71], [3.37, 3.36, 24.72], [-2.55, 12.13, 26.92], [2.24, 1.35, 26.86], [4.58, 2.72, 26.91], [-7.08, 8.09, 29.0], [2.27, 2.75, 29.06], [-4.7, 9.43, 29.14], [3.35, 6.07, 7.3], [5.72, 4.7, 7.1], [-1.26, 3.39, 7.1], [2.23, 4.04, 9.44], [4.49, 5.37, 9.37], [-0.04, 2.72, 9.37], [4.54, 4.04, 11.6], [-2.33, 2.71, 11.57], [-0.06, 1.33, 11.57], [-1.19, 2.02, 13.76], [1.06, 3.36, 13.76], [3.41, 4.74, 13.76], [3.35, 6.07, 15.96], [5.72, 4.74, 15.96], [-1.25, 3.36, 15.96], [2.23, 4.05, 18.15], [4.49, 5.38, 18.15], [-0.02, 2.72, 18.15], [4.55, 4.05, 20.34], [-2.33, 2.72, 20.34], [-0.05, 1.33, 20.34], [-1.19, 2.02, 22.54], [1.06, 3.36, 22.54], [3.41, 4.74, 22.54], [3.35, 6.06, 24.7], [5.72, 4.74, 24.74], [-1.25, 3.35, 24.72], [2.26, 4.03, 26.86], [4.5, 5.38, 26.93], [-0.03, 2.72, 26.92], [4.53, 4.07, 29.11], [-2.39, 2.84, 29.06], [0.01, 1.33, 29.19], [-8.21, 8.51, 48.89], [-5.56, 6.26, 48.9], [-0.75, 8.74, 47.98], [6.66, 4.02, 47.9], [-4.63, 8.18, 46.96], [-2.3, 10.64, 46.95], [-6.52, 5.97, 45.81], [-7.28, 8.8, 45.81], [-3.46, 9.41, 44.83], [-6.89, 7.39, 44.79], [-1.48, 11.03, 43.81], [-5.45, 7.78, 43.81], [0.69, 9.13, 42.71], [1.79, 1.59, 42.71], [6.65, 4.02, 41.68], [-0.75, 8.74, 41.72], [-1.1, 10.13, 40.68], [-5.83, 8.69, 40.68], [0.86, 1.27, 39.53], [-5.25, 5.41, 39.53], [-6.89, 7.39, 38.54], [-3.47, 9.41, 38.49], [-4.9, 9.01, 37.5], [-2.02, 9.81, 37.51], [-8.16, 8.46, 36.4], [-5.62, 6.32, 36.41], [-0.74, 8.8, 35.45], [6.66, 4.0, 35.43], [-4.68, 8.13, 34.49], [-2.41, 10.67, 34.41], [-6.3, 6.17, 32.16], [-7.17, 8.94, 32.56], [-3.78, 9.29, 32.35], [-7.21, 7.52, 31.48], [-2.06, 10.92, 31.38], [-5.41, 8.12, 30.4], [2.63, 5.81, 48.89], [5.28, 3.56, 48.9], [3.23, 2.0, 47.98], [1.24, 5.36, 47.9], [-0.65, 1.44, 46.96], [1.68, 3.9, 46.95], [4.32, 3.27, 45.81], [3.56, 6.1, 45.81], [0.52, 2.67, 44.83], [3.94, 4.69, 44.79], [2.51, 4.29, 43.81], [5.39, 5.09, 43.81], [-4.73, 10.48, 42.71], [3.22, 6.99, 42.71], [1.24, 5.36, 41.68], [3.23, 1.99, 41.72], [2.88, 3.39, 40.68], [-1.85, 1.94, 40.68], [2.3, 6.66, 39.53], [-3.82, 10.8, 39.53], [3.94, 4.69, 38.54], [0.51, 2.66, 38.49], [-0.92, 2.26, 37.5], [1.96, 3.06, 37.51], [2.68, 5.76, 36.4], [5.22, 3.62, 36.41], [3.19, 2.03, 35.41], [1.23, 5.39, 35.43], [-0.5, 1.38, 34.41], [1.66, 3.99, 34.42], [4.2, 3.43, 32.77], [-2.39, 2.32, 32.41], [0.42, 2.85, 32.26], [4.09, 4.78, 31.63], [2.29, 5.11, 31.41], [5.81, 4.81, 30.67], [-2.79, 7.16, 48.89], [-0.14, 4.91, 48.9], [-2.19, 3.35, 47.98], [-4.18, 6.71, 47.9], [0.79, 6.83, 46.96], [-3.74, 5.25, 46.95], [-1.1, 4.62, 45.81], [-1.86, 7.45, 45.81], [1.95, 8.06, 44.83], [-1.48, 6.04, 44.79], [-2.91, 5.64, 43.81], [-0.03, 6.43, 43.81], [-0.75, 3.74, 42.71], [-2.19, 8.34, 42.71], [-4.18, 6.71, 41.68], [-2.19, 3.34, 41.72], [-2.54, 4.74, 40.68], [-0.41, 7.34, 40.68], [-3.12, 8.01, 39.53], [0.16, 4.06, 39.53], [-1.47, 6.04, 38.54], [1.95, 8.06, 38.49], [0.52, 7.66, 37.5], [-3.46, 4.41, 37.51], [-2.74, 7.11, 36.4], [-0.2, 4.97, 36.41], [-2.19, 3.31, 35.42], [-4.19, 6.72, 35.44], [0.92, 6.82, 34.38], [-3.82, 5.33, 34.37], [-0.92, 4.8, 33.53], [-1.98, 7.61, 33.44], [2.16, 7.98, 32.11], [-1.4, 6.19, 32.54], [-2.66, 5.61, 31.41], [-0.1, 6.69, 31.43]], "relaxed_positions_A": [[-3.66, 10.11, 7.3], [-1.29, 8.75, 7.1], [-8.27, 7.43, 7.1], [-4.78, 8.09, 9.44], [-2.52, 9.42, 9.37], [-7.05, 6.77, 9.37], [-2.47, 8.09, 11.6], [-2.49, 10.8, 11.57], [-0.21, 9.43, 11.57], [-1.35, 10.12, 13.76], [-5.95, 7.4, 13.76], [-3.61, 8.79, 13.76], [-3.66, 10.12, 15.96], [-1.29, 8.79, 15.96], [-8.26, 7.4, 15.96], [-4.78, 8.09, 18.15], [-2.52, 9.43, 18.15], [-7.03, 6.76, 18.15], [-2.47, 8.09, 20.34], [-2.49, 10.81, 20.34], [-0.21, 9.43, 20.34], [-1.35, 10.12, 22.54], [-5.95, 7.4, 22.54], [-3.61, 8.79, 22.54], [-3.66, 10.12, 24.73], [-1.3, 8.78, 24.74], [-8.27, 7.4, 24.74], [-4.8, 8.11, 26.92], [-2.53, 9.45, 26.98], [-7.03, 6.73, 26.92], [-2.41, 8.08, 29.01], [-2.34, 10.74, 29.46], [-0.12, 9.31, 29.1], [-1.27, 6.07, 7.3], [1.1, 4.7, 7.1], [0.98, 7.43, 7.1], [-2.39, 4.04, 9.44], [-0.13, 5.37, 9.37], [2.2, 6.77, 9.37], [-0.08, 4.04, 11.6], [-0.1, 6.76, 11.57], [2.18, 5.38, 11.57], [1.04, 6.07, 13.76], [-3.56, 3.36, 13.76], [-1.22, 4.74, 13.76], [-1.27, 6.07, 15.96], [1.09, 4.74, 15.96], [0.99, 7.4, 15.96], [-2.39, 4.05, 18.15], [-0.13, 5.38, 18.15], [2.21, 6.76, 18.15], [-0.08, 4.05, 20.34], [-0.1, 6.76, 20.34], [2.18, 5.38, 20.34], [1.04, 6.07, 22.54], [-3.56, 3.36, 22.54], [-1.22, 4.74, 22.54], [-1.27, 6.07, 24.71], [1.09, 4.74, 24.75], [1.0, 7.4, 24.74], [-2.39, 4.05, 26.87], [-0.15, 5.41, 26.97], [2.22, 6.69, 26.99], [-0.08, 4.02, 29.02], [-0.06, 6.75, 29.35], [2.18, 5.32, 29.5], [-5.89, 6.07, 7.3], [-3.53, 4.7, 7.1], [-3.65, 7.43, 7.1], [-0.16, 8.09, 9.44], [-4.75, 5.37, 9.37], [-2.42, 6.77, 9.37], [2.16, 8.09, 11.6], [-4.72, 6.76, 11.57], [-2.45, 5.38, 11.57], [-3.58, 6.07, 13.76], [-1.33, 7.4, 13.76], [1.02, 8.79, 13.76], [-5.89, 6.07, 15.96], [-3.53, 4.74, 15.96], [-3.64, 7.4, 15.96], [-0.15, 8.09, 18.15], [-4.75, 5.38, 18.15], [-2.41, 6.76, 18.15], [-4.7, 4.05, 20.34], [-4.72, 6.76, 20.34], [-2.44, 5.38, 20.34], [-3.58, 6.07, 22.54], [-1.33, 7.4, 22.54], [1.02, 8.79, 22.54], [-5.9, 6.08, 24.71], [-3.52, 4.74, 24.71], [-3.64, 7.4, 24.74], [-0.15, 8.07, 26.88], [-4.77, 5.37, 26.89], [-2.43, 6.73, 26.93], [-4.69, 4.08, 29.0], [-4.71, 6.76, 29.17], [-2.41, 5.38, 29.25], [1.12, 2.02, 7.3], [-5.91, 8.75, 7.1], [3.36, 3.39, 7.1], [-2.54, 12.14, 9.44], [-7.14, 9.42, 9.37], [4.59, 2.72, 9.37], [-7.09, 8.09, 11.6], [2.29, 2.71, 11.57], [-4.83, 9.43, 11.57], [3.43, 2.02, 13.76], [5.69, 3.36, 13.76], [1.17, 0.69, 13.76], [1.12, 2.02, 15.96], [-5.92, 8.79, 15.96], [3.37, 3.36, 15.96], [0.0, 0.0, 18.15], [2.26, 1.33, 18.15], [4.6, 2.72, 18.15], [-7.09, 8.09, 20.34], [2.29, 2.72, 20.34], [-4.83, 9.43, 20.34], [3.43, 2.02, 22.54], [5.69, 3.36, 22.54], [1.17, 0.69, 22.54], [1.11, 2.02, 24.73], [-5.91, 8.78, 24.72], [3.37, 3.36, 24.73], [-2.55, 12.11, 26.99], [2.24, 1.33, 26.89], [4.58, 2.71, 26.92], [-7.07, 8.09, 29.06], [2.29, 2.73, 29.1], [-4.73, 9.42, 29.14], [3.35, 6.07, 7.3], [5.72, 4.7, 7.1], [-1.26, 3.39, 7.1], [2.23, 4.04, 9.44], [4.49, 5.37, 9.37], [-0.04, 2.72, 9.37], [4.54, 4.04, 11.6], [-2.33, 2.71, 11.57], [-0.06, 1.33, 11.57], [-1.19, 2.02, 13.76], [1.06, 3.36, 13.76], [3.41, 4.74, 13.76], [3.35, 6.07, 15.96], [5.72, 4.74, 15.96], [-1.25, 3.36, 15.96], [2.23, 4.05, 18.15], [4.49, 5.38, 18.15], [-0.02, 2.72, 18.15], [4.55, 4.05, 20.34], [-2.33, 2.72, 20.34], [-0.05, 1.33, 20.34], [-1.19, 2.02, 22.54], [1.06, 3.36, 22.54], [3.41, 4.74, 22.54], [3.35, 6.06, 24.72], [5.72, 4.73, 24.75], [-1.25, 3.35, 24.73], [2.27, 4.04, 26.92], [4.5, 5.37, 26.94], [-0.03, 2.71, 26.94], [4.53, 4.05, 29.17], [-2.41, 2.82, 29.06], [-0.0, 1.34, 29.23], [-8.2, 8.54, 48.87], [-5.54, 6.29, 48.88], [-0.74, 8.77, 47.96], [6.67, 4.05, 47.88], [-4.61, 8.21, 46.94], [-2.29, 10.67, 46.93], [-6.5, 6.0, 45.78], [-7.26, 8.83, 45.79], [-3.45, 9.44, 44.81], [-6.88, 7.42, 44.77], [-1.46, 11.07, 43.78], [-5.43, 7.82, 43.79], [0.7, 9.16, 42.69], [1.8, 1.63, 42.69], [6.67, 4.05, 41.65], [-0.74, 8.77, 41.7], [-1.09, 10.16, 40.66], [-5.82, 8.72, 40.66], [0.87, 1.3, 39.51], [-5.24, 5.44, 39.51], [-6.88, 7.42, 38.52], [-3.45, 9.44, 38.47], [-4.89, 9.04, 37.48], [-2.01, 9.84, 37.49], [-8.14, 8.49, 36.38], [-5.61, 6.35, 36.38], [-0.7, 8.86, 35.36], [6.67, 4.04, 35.4], [-4.67, 8.19, 34.48], [-2.39, 10.72, 34.39], [-6.29, 6.16, 32.3], [-7.18, 8.96, 32.61], [-3.79, 9.34, 32.33], [-7.19, 7.51, 31.55], [-2.03, 10.91, 31.41], [-5.41, 8.05, 30.48], [2.64, 5.84, 48.87], [5.3, 3.59, 48.88], [3.24, 2.03, 47.96], [1.26, 5.4, 47.88], [-0.63, 1.47, 46.94], [1.69, 3.93, 46.93], [4.34, 3.3, 45.78], [3.58, 6.13, 45.79], [0.53, 2.7, 44.81], [3.96, 4.72, 44.77], [2.52, 4.32, 43.78], [5.4, 5.12, 43.79], [-4.71, 10.51, 42.69], [3.24, 7.02, 42.69], [1.25, 5.4, 41.65], [3.24, 2.02, 41.7], [2.89, 3.42, 40.66], [-1.83, 1.97, 40.66], [2.31, 6.69, 39.51], [-3.8, 10.84, 39.51], [3.96, 4.72, 38.52], [0.53, 2.7, 38.47], [-0.91, 2.3, 37.48], [1.98, 3.09, 37.49], [2.7, 5.79, 36.38], [5.23, 3.65, 36.38], [3.18, 2.07, 35.29], [1.24, 5.43, 35.4], [-0.47, 1.43, 34.4], [1.67, 4.03, 34.4], [4.23, 3.48, 32.85], [-2.4, 2.39, 32.49], [0.44, 2.9, 32.22], [4.11, 4.83, 31.69], [2.3, 5.11, 31.45], [5.83, 4.87, 30.77], [-2.78, 7.19, 48.87], [-0.12, 4.94, 48.88], [-2.18, 3.38, 47.96], [-4.16, 6.75, 47.88], [0.81, 6.87, 46.94], [-3.73, 5.28, 46.93], [-1.08, 4.65, 45.78], [-1.84, 7.48, 45.79], [1.97, 8.1, 44.81], [-1.46, 6.07, 44.77], [-2.9, 5.67, 43.78], [-0.02, 6.47, 43.79], [-0.73, 3.77, 42.69], [-2.18, 8.37, 42.69], [-4.17, 6.75, 41.65], [-2.18, 3.37, 41.7], [-2.53, 4.77, 40.66], [-0.4, 7.37, 40.66], [-3.11, 8.04, 39.51], [0.18, 4.09, 39.51], [-1.46, 6.07, 38.52], [1.97, 8.09, 38.47], [0.53, 7.69, 37.48], [-3.44, 4.44, 37.49], [-2.72, 7.14, 36.38], [-0.19, 5.0, 36.38], [-2.18, 3.34, 35.31], [-4.17, 6.76, 35.41], [0.96, 6.88, 34.38], [-3.82, 5.37, 34.35], [-0.92, 4.85, 33.54], [-2.0, 7.65, 33.46], [2.15, 8.0, 32.08], [-1.43, 6.23, 32.53], [-2.7, 5.72, 31.4], [-0.13, 6.71, 31.41]], "largest_force_eV_per_A": 0.048}, "notes_on_the_results": {"warnings": ["Alone, the slab of RuAl₂ carries a field, by which its bare levels were moved 0.12 eV.", "Alone, the slab of RuAl₂ has states deep in its gap, as a face that isn't fully reconstructed does. Its bare levels, the dipole and the work may therefore be far from a real surface's, and so may the line-up where the crystals hardly bond.", "The joined cell has next to no gap in r²SCAN, so the offsets depend on how the states there are filled."]}, "run_times": ["structure search with the learned potential PET-MAD and D3 (273 atoms): 647 s on 16 vCPUs (AMD EPYC).", "r²SCAN+rVV10 potentials and edges of a bulk crystal in our DFT code, 2 runs (6 to 12 atoms): 6 s each on 16 vCPUs (AMD EPYC).", "HSE06 band edges of a bulk crystal in our DFT code, 2 runs (6 to 12 atoms): 12 to 25 s each on 16 vCPUs (Intel Xeon).", "r²SCAN+rVV10 relaxation of a slab in our DFT code, 3 runs (108 to 273 atoms): 176 to 1,283 s each on 16 vCPUs (AMD EPYC, Intel Xeon).", "r²SCAN+rVV10 single point of a slab in our DFT code, 3 runs (108 to 273 atoms): 39 to 807 s each on 16 vCPUs (AMD EPYC, Intel Xeon)."]}